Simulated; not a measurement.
{"formula": "BaBON", "space_group": "P2_1/c", "property": "effective masses", "method": {"name": "r²SCAN without spin–orbit coupling or phonons, as the bare bands' conductivity masses, averaged over each edge's carriers at 300 K", "program": "The DFT code and BoltzTraP2 26.3.1", "known_error": "We have no test on bands as narrow as its holes', whose masses depend strongly on the functional, and whose real carriers often hop as small polarons, while in our tests the electrons' masses of 12 semiconductors were 8% off HSE06's."}, "notes": ["A carrier's mass is the harmonic mean over directions.", "The distance to the next band is the least at one k-point, among the states within 0.1 eV of the edge.", "The remaining notes are on the crystal's structure and ground state.", "The gap in r²SCAN is typically 20 to 30% too narrow, by our tests."], "structure": {"cell": {"a": 6.846, "b": 8.213, "c": 14.41, "beta": 117.88}, "sites": [["Ba", "4e", 0.1985, 0.1243, 0.3181], ["Ba", "4e", 0.2596, 0.1343, 0.6051], ["Ba", "4e", 0.2633, 0.6112, 0.6091], ["B", "4e", 0.1783, 0.0238, 0.8866], ["B", "4e", 0.1867, 0.7264, 0.893], ["B", "4e", 0.3392, 0.6279, 0.2927], ["O", "4e", 0.1733, 0.1597, 0.9441], ["O", "4e", 0.1896, 0.5948, 0.9565], ["O", "4e", 0.4747, 0.6291, 0.2422], ["N", "4e", 0.0756, 0.6252, 0.4001], ["N", "4e", 0.2766, 0.0305, 0.816], ["N", "4e", 0.288, 0.7156, 0.8238]], "relaxed_in": "r²SCAN", "starting_structure": "a guess, made by putting other elements into another crystal's structure, and relaxing or resizing it with learned potentials"}, "values": {"electron_mass_mₑ": 0.87, "electron_masses_by_direction_mₑ": {"along b": 0.67, "along a": 0.72, "normal to the ab plane": 1.8}, "electron_density_of_states_mass_mₑ": 0.87, "effective_density_of_conduction_states_at_300_K_per_cm3": 2e+19, "conduction_bottom_at": "Γ", "distance_to_the_next_conduction_band_eV": 0.08, "hole_mass_mₑ": 3.1, "hole_masses_by_direction_mₑ": {"at 13° from c": 1.7, "along b": 4.7, "at 13° from the normal to the bc plane": 6.9}, "hole_density_of_states_mass_mₑ": 3.6, "effective_density_of_valence_states_at_300_K_per_cm3": 1.7e+20, "valence_top_at": "Γ", "distance_to_the_next_valence_band_eV": 0.0}, "ground_state": {"method": "r²SCAN", "program": "dft", "energy_above_hull_meV_per_atom": 0, "magnetic_order": "none"}, "run_times": {"this_property": ["r²SCAN single point with band energies, 6 runs (48 atoms, 18 k-points): from 18 s (bands at 28 k-points) to 99 s (bands at 320 k-points) on 16 vCPUs (AMD EPYC), summing to 6.4 min.", "BoltzTraP2, band interpolation and Boltzmann transport (48 atoms, 10 bands, 469 irreducible k-points): 15 s on 4 vCPUs (Intel Xeon).", "Together these used 1.7 vCPU-hours."]}}